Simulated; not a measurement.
{"formula": "ScRh4Ge2", "space_group": "Pnma", "property": "Bader charges", "method": {"name": "r²SCAN, with Bader's analysis of the density", "program": "our DFT code", "known_error": "In our tests on over 100 crystals, our DFT code's and VASP's mean charges of an element differed by 0.01 e in the median, and by about 0.3 e at most, in perchlorates, where our DFT code's match a calculation with all the electrons."}, "notes": ["Sites are numbered by element in the order of the structure's list, and are given only where an element's atoms differ by 0.05 e or more.", "A Bader charge is not an oxidation state: in a salt it's usually smaller, and in an alloy it also counts how the atoms share the space.", "Our own script averages the atoms' charges, and gives any maximum of the density on a bond between two like atoms of a non-metal or metalloid to those atoms.", "Electrons between the atoms, as in an electride, count as an atom's unless the density has a maximum there."], "structure": {"cell": {"a": 11.229, "b": 4.094, "c": 9.029}, "sites": [["Sc", "4c", 0.1744, 0.25, 0.1449], ["Rh", "4c", 0.0017, 0.25, 0.8845], ["Rh", "4c", 0.1563, 0.25, 0.4918], ["Rh", "4c", 0.2338, 0.25, 0.7941], ["Rh", "4c", 0.4352, 0.25, 0.1703], ["Ge", "4c", 0.3606, 0.25, 0.4158], ["Ge", "4c", 0.4407, 0.25, 0.8788]], "relaxed_in": "r²SCAN", "starting_structure": "a guess, made by putting other elements into another crystal's structure, and relaxing or resizing it with learned potentials"}, "values": {"mean_charges_e": {"Sc": 1.66, "Rh": -0.58, "Ge": 0.33}, "charges_of_unlike_sites_e": {"Rh1": -0.65, "Rh2": -0.52, "Rh3": -0.63, "Rh4": -0.51, "Ge1": 0.28, "Ge2": 0.38}, "mean_basin_volumes_Å3": {"Sc": 10.3, "Rh": 17.0, "Ge": 12.7}}, "ground_state": {"method": "r²SCAN", "program": "our DFT code", "energy_above_hull_meV_per_atom": 0, "magnetic_order": "none"}, "run_times": {"this_property": ["Our DFT code, r²SCAN single point with Bader charges (28 atoms, 216 k-points): 67 s on 16 vCPUs (Intel Xeon)."]}}